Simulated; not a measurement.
{"series": "The head-to-tail 90° wall on (011), a twin that exchanges b and c, by the operation (a,c,b), moving so that each oxygen stays within its own tetrahedron of cations, with Zr in place of a cation, neutral, at (0, 0, 0) of the non-polar parent's cell, in a supercell of 264 sites", "what_changes": "the crystal", "about": "These values are gathered from the members' own records, and the series may have further members that aren't given here. A pair of members is compared in the methods that have both. The methods disagree on it if two put it in opposite orders, each by more than any stated margin, and it's otherwise too close to tell if one is within that margin. Signs are counted likewise. A percentage is null where the mean size is within the margin. Agreement between methods doesn't show that they're right.", "quantities": [{"quantity": "the defect's binding energy to the wall, in eV", "methods_and_checks": ["Plane-wave PAW DFT at 0 K in the DFT code. The structures are r²SCAN+rVV10's, and the other methods are single points on those, scaled to their own lattices. No measured binding energy was found. In cells of 1.5 to 2.25 times the area, those of 54 cases in wurtzites changed on average by 7% of their mean size (one more took another form), three in PbTiO₃ by 27% and nine in HfO₂ by 23%."], "members": [{"member": "HfO₂", "r²SCAN+rVV10": 0.002, "r²SCAN": -0.001, "PBEsol": 0.001, "LDA": 0.003, "HSE06": -0.001}, {"member": "Hf₀.₅Zr₀.₅O₂ (ordered, in planes that alternate along a)", "r²SCAN+rVV10": 0.004, "r²SCAN": 0.002, "PBEsol": 0.002, "LDA": 0.003, "HSE06": 0.003}], "agreement": {"margin": 0.02, "all methods": {"on_each_member's_sign": {"agree": 0, "disagree": 0, "too_close_to_tell": 2}, "on_each_pair's_order": {"agree": 0, "disagree": 0, "too_close_to_tell": 1}}, "r²SCAN against r²SCAN+rVV10": {"on_each_member's_sign": {"agree": 0, "disagree": 0, "too_close_to_tell": 2}, "on_each_pair's_order": {"agree": 0, "disagree": 0, "too_close_to_tell": 1}, "mean_difference": -0.0025, "mean_absolute_difference_as_percent_of_the_mean_size": null, "mean_absolute_difference_in_changes_between_members_as_percent_of_their_mean_size": null}, "PBEsol against r²SCAN+rVV10": {"on_each_member's_sign": {"agree": 0, "disagree": 0, "too_close_to_tell": 2}, "on_each_pair's_order": {"agree": 0, "disagree": 0, "too_close_to_tell": 1}, "mean_difference": -0.0015, "mean_absolute_difference_as_percent_of_the_mean_size": null, "mean_absolute_difference_in_changes_between_members_as_percent_of_their_mean_size": null}, "LDA against r²SCAN+rVV10": {"on_each_member's_sign": {"agree": 0, "disagree": 0, "too_close_to_tell": 2}, "on_each_pair's_order": {"agree": 0, "disagree": 0, "too_close_to_tell": 1}, "mean_difference": 0.0, "mean_absolute_difference_as_percent_of_the_mean_size": null, "mean_absolute_difference_in_changes_between_members_as_percent_of_their_mean_size": null}, "HSE06 against r²SCAN+rVV10": {"on_each_member's_sign": {"agree": 0, "disagree": 0, "too_close_to_tell": 2}, "on_each_pair's_order": {"agree": 0, "disagree": 0, "too_close_to_tell": 1}, "mean_difference": -0.002, "mean_absolute_difference_as_percent_of_the_mean_size": null, "mean_absolute_difference_in_changes_between_members_as_percent_of_their_mean_size": null}}}, {"quantity": "the barrier of the step through the defect, as the mean of its two directions, less the clean wall's, in eV", "methods_and_checks": ["Plane-wave PAW DFT at 0 K in the DFT code. The structures are r²SCAN+rVV10's, and the other methods are single points on those, scaled to their own lattices. These barriers are for a periodic cell, and none has been checked against a measurement. In AlN eight defects' effects on one changed by 100% of their mean size, on average, in a cell of twice the area."], "members": [{"member": "HfO₂", "r²SCAN+rVV10": -0.001, "r²SCAN": -0.001, "PBEsol": -0.001, "LDA": -0.004, "HSE06": 0.0}, {"member": "Hf₀.₅Zr₀.₅O₂ (ordered, in planes that alternate along a)", "r²SCAN+rVV10": 0.0, "r²SCAN": 0.001, "PBEsol": 0.001, "LDA": -0.002, "HSE06": 0.002}], "agreement": {"margin": 0.02, "all methods": {"on_each_member's_sign": {"agree": 0, "disagree": 0, "too_close_to_tell": 2}, "on_each_pair's_order": {"agree": 0, "disagree": 0, "too_close_to_tell": 1}}, "r²SCAN against r²SCAN+rVV10": {"on_each_member's_sign": {"agree": 0, "disagree": 0, "too_close_to_tell": 2}, "on_each_pair's_order": {"agree": 0, "disagree": 0, "too_close_to_tell": 1}, "mean_difference": 0.0005, "mean_absolute_difference_as_percent_of_the_mean_size": null, "mean_absolute_difference_in_changes_between_members_as_percent_of_their_mean_size": null}, "PBEsol against r²SCAN+rVV10": {"on_each_member's_sign": {"agree": 0, "disagree": 0, "too_close_to_tell": 2}, "on_each_pair's_order": {"agree": 0, "disagree": 0, "too_close_to_tell": 1}, "mean_difference": 0.0005, "mean_absolute_difference_as_percent_of_the_mean_size": null, "mean_absolute_difference_in_changes_between_members_as_percent_of_their_mean_size": null}, "LDA against r²SCAN+rVV10": {"on_each_member's_sign": {"agree": 0, "disagree": 0, "too_close_to_tell": 2}, "on_each_pair's_order": {"agree": 0, "disagree": 0, "too_close_to_tell": 1}, "mean_difference": -0.0025, "mean_absolute_difference_as_percent_of_the_mean_size": null, "mean_absolute_difference_in_changes_between_members_as_percent_of_their_mean_size": null}, "HSE06 against r²SCAN+rVV10": {"on_each_member's_sign": {"agree": 0, "disagree": 0, "too_close_to_tell": 2}, "on_each_pair's_order": {"agree": 0, "disagree": 0, "too_close_to_tell": 1}, "mean_difference": 0.0015, "mean_absolute_difference_as_percent_of_the_mean_size": null, "mean_absolute_difference_in_changes_between_members_as_percent_of_their_mean_size": null}}}, {"quantity": "the highest climb to pass the defect, in the harder direction, less the clean wall's barrier, in eV", "methods_and_checks": ["Plane-wave PAW DFT at 0 K in the DFT code. The structures are r²SCAN+rVV10's, and the other methods are single points on those, scaled to their own lattices. These barriers are for a periodic cell, and none has been checked against a measurement. In AlN eight defects' effects on one changed by 100% of their mean size, on average, in a cell of twice the area."], "members": [{"member": "HfO₂", "r²SCAN+rVV10": 0.012, "r²SCAN": 0.009, "PBEsol": 0.008, "LDA": 0.013, "HSE06": 0.006}, {"member": "Hf₀.₅Zr₀.₅O₂ (ordered, in planes that alternate along a)", "r²SCAN+rVV10": 0.014, "r²SCAN": 0.012, "PBEsol": 0.011, "LDA": 0.013, "HSE06": 0.009}], "agreement": {"margin": 0.02, "all methods": {"on_each_member's_sign": {"agree": 0, "disagree": 0, "too_close_to_tell": 2}, "on_each_pair's_order": {"agree": 0, "disagree": 0, "too_close_to_tell": 1}}, "r²SCAN against r²SCAN+rVV10": {"on_each_member's_sign": {"agree": 0, "disagree": 0, "too_close_to_tell": 2}, "on_each_pair's_order": {"agree": 0, "disagree": 0, "too_close_to_tell": 1}, "mean_difference": -0.0025, "mean_absolute_difference_as_percent_of_the_mean_size": null, "mean_absolute_difference_in_changes_between_members_as_percent_of_their_mean_size": null}, "PBEsol against r²SCAN+rVV10": {"on_each_member's_sign": {"agree": 0, "disagree": 0, "too_close_to_tell": 2}, "on_each_pair's_order": {"agree": 0, "disagree": 0, "too_close_to_tell": 1}, "mean_difference": -0.0035, "mean_absolute_difference_as_percent_of_the_mean_size": null, "mean_absolute_difference_in_changes_between_members_as_percent_of_their_mean_size": null}, "LDA against r²SCAN+rVV10": {"on_each_member's_sign": {"agree": 0, "disagree": 0, "too_close_to_tell": 2}, "on_each_pair's_order": {"agree": 0, "disagree": 0, "too_close_to_tell": 1}, "mean_difference": 0.0, "mean_absolute_difference_as_percent_of_the_mean_size": null, "mean_absolute_difference_in_changes_between_members_as_percent_of_their_mean_size": null}, "HSE06 against r²SCAN+rVV10": {"on_each_member's_sign": {"agree": 0, "disagree": 0, "too_close_to_tell": 2}, "on_each_pair's_order": {"agree": 0, "disagree": 0, "too_close_to_tell": 1}, "mean_difference": -0.0055, "mean_absolute_difference_as_percent_of_the_mean_size": null, "mean_absolute_difference_in_changes_between_members_as_percent_of_their_mean_size": null}}}]}